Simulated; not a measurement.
{"property": "nucleation of a metal on a surface: a small cluster", "metal": "Pt", "atoms": 2, "substrate": "monolayer 1T-HfS₂", "series": ["Pt clusters on monolayer 1T-HfS₂, by the number of atoms", "Clusters of 2 atoms on monolayer 1T-HfS₂, by the metal", "Clusters of 2 Pt atoms, by the substrate"], "slab": "It's one free-standing layer. Its cell has 48 atoms.", "method": "Plane-wave PAW DFT, with a dipole correction, a 2×2 k-mesh and 0.03 eV of Gaussian smearing, from which the energies are extrapolated to none. r²SCAN+rVV10 (cutoff 570 eV) chose the structures. PBEsol (420 eV) and rev-vdW-DF2 (420 eV) relaxed those again wherever they give a value, with no wider search. Each of these has its own lattice constant. HSE06+D3(BJ) (420 eV) gives single points on r²SCAN+rVV10's structures. In the DFT code each final energy had a search for lower electronic states with collinear spins, which doesn't try every magnetic order. There is no spin–orbit, zero-point or thermal term, and no vibrations were calculated. The free atom is in each method's lowest state, which needn't be the real atom's.", "search": "The learned potentials PET-MAD-S v1.6.0 and PET-OMat-S v1.0.0 (with D3) and a third one relaxed 430 random, grown and altered starts, and any that split or came within 4.3 Å of its periodic image was dropped. r²SCAN+rVV10 at 450 eV on a 1×1 k-mesh shifted off Γ began to relax 8 of their low structures, and went on with 3, of which 1 had the full settings. A potential also chose some of the relaxations' steps, but every structure here ends on DFT's own forces (at most 0.06 eV/Å, or 0.08 in the other relaxed methods).", "definitions": "On the learned potentials most of this metal's clusters break bonds of this surface, so flat and heaped ones aren't compared. The energies are of the lowest structure that was met by relaxing clusters onto the surface, and include any reaction, so the binding against free atoms is only a lower bound. A positive binding is a gain.", "known_errors": "This method missed our own marks against measurements. In r²SCAN+rVV10, dimers' binding on metals had a median error of 47% (0.09 eV; always guessing the measured median gives 34%), too strong in 6 of 14, with the right sign in 10 of 11 changes over 0.1 eV. Lone atoms' binding, nearly all on metals, had a median error of 26% (0.53 eV; always guessing the measured median gives 15%), too strong in 21 of 26, with the right sign in 48 of 62 changes over 0.1 eV. Whether the flat cluster of six is the lower gave the observed wetting in 50 of 59 pairs, and wrongly said 'wets' in 9 and 'does not wet' in 0, while guessing that metals alone are wetted gets 50. No nitride, silica or passivated face was among these. A search of twice the effort from another seed, on 5 random pairs of this sort, ended over 0.1 eV lower for 3 of 10 structures and as much higher for 1 (by at most 0.6 eV, or 4% of that one's binding against free atoms).", "doubts": ["Some of these results are doubtful; see the notes after them."], "energies_eV": {"binding per atom, against lone adatoms": {"r²SCAN+rVV10": 0.12, "PBEsol": 0.05, "rev-vdW-DF2": 0.12, "HSE06+D3(BJ)": 0.05}, "energy per atom over the bulk metal": {"r²SCAN+rVV10": 1.37, "PBEsol": 1.01, "rev-vdW-DF2": 1.17}, "binding per atom, against free atoms": {"r²SCAN+rVV10": 4.74, "PBEsol": 5.4, "rev-vdW-DF2": 4.73, "HSE06+D3(BJ)": 4.53}}, "agreement_on_the_sign": {"binding per atom, against lone adatoms": "all 4 methods agree"}, "structures_in_r²SCAN+rVV10": {"surface_cell_ang": [[14.53, 0.0], [7.27, 12.59]], "lowest": {"shape": "a line", "distances_between_neighbours_ang": [2.74], "each_atom's_nearest_in_the_slab_ang": ["S 2.36, S 2.39, S 2.45", "S 2.28, S 2.31, Hf 2.62"], "heights_over_the_clean_slab's_highest_atom_but_H_ang": [0.44, 0.46], "slab_bonds_parted": {"Hf–S": 1}, "largest_move_of_a_slab_atom_but_H_ang": 1.05, "bader_charge_e": -0.55, "atoms'_Hirshfeld_moments_muB": [0.0, 0.0], "moment_of_the_cell_muB": 0.0, "highest_filled_and_lowest_empty_level_on_the_mesh_from_the_vacuum_eV": [-5.56, -4.96], "binding_within_the_cluster_lifted_off_and_frozen_eV": 2.54, "binding_of_that_frozen_cluster_to_the_slab_eV": 6.95, "distance_to_its_periodic_image_ang": 11.8, "atoms_from_its_middle_ang": ["Pt -0.77 -1.14 -0.01", "Pt 0.77 1.14 0.01"], "nearest_slab_atoms_ang": ["S -1.50 1.18 0.28", "S 3.01 0.72 -0.36", "S 1.16 -2.42 -0.48", "S -2.74 -2.44 -0.36", "Hf 1.06 -0.37 -2.11", "Hf -2.69 -0.23 -1.74", "Hf -0.83 2.87 -1.57", "Hf -0.84 -3.40 -1.83", "S 1.03 4.17 -0.32", "Hf 2.73 2.84 -1.67", "S 0.95 1.88 -3.23", "S -0.88 -1.27 -3.34"]}}, "states_in_HSE06+D3(BJ)": {"lowest": {"moment_of_the_cell_muB": 0.0, "highest_filled_and_lowest_empty_level_on_the_mesh_from_the_vacuum_eV": [-5.81, -4.77]}, "clean slab": {"band_edges_from_the_vacuum_on_a_3x3_mesh_through_Gamma_eV": [-7.02, -4.89]}}, "lone_adatom": {"binding_against_the_free_atom_eV": {"r²SCAN+rVV10": 4.63, "PBEsol": 5.35, "rev-vdW-DF2": 4.61, "HSE06+D3(BJ)": 4.47}, "in_r²SCAN+rVV10": {"each_atom's_nearest_in_the_slab_ang": ["S 2.32, S 2.33, S 2.33"], "heights_over_the_clean_slab's_highest_atom_but_H_ang": [0.55], "largest_move_of_a_slab_atom_but_H_ang": 0.22, "bader_charge_e": -0.2, "atoms'_Hirshfeld_moments_muB": [0.0], "moment_of_the_cell_muB": 0.0, "highest_filled_and_lowest_empty_level_on_the_mesh_from_the_vacuum_eV": [-6.24, -4.99]}}, "free_atom's_unpaired_electrons": {"r²SCAN+rVV10": 2.0, "PBEsol": 2.0, "rev-vdW-DF2": 2.0, "HSE06+D3(BJ)": 2.0}, "bulk_metal_cohesive_energy_eV": {"r²SCAN+rVV10": 6.11, "PBEsol": 6.41, "rev-vdW-DF2": 5.9}, "clean_slab_in_r²SCAN+rVV10": {"band_edges_from_the_vacuum_on_a_3x3_mesh_through_Gamma_eV": [-6.71, -5.08]}, "notes_on_the_results": {"doubts": ["On the learned potentials, bonds of the slab parted under 66% of the clusters of four that were let down on it. Such structures are many, so a lower one may well have been missed, for the lone adatom too.", "The program questioned the state or energy of the free atom in PBEsol (fractionally_occupied_shell) and the free atom in rev-vdW-DF2 (fractionally_occupied_shell)."]}, "run_times": ["relaxations with a learned potential, and not DFT, 3 runs (49 to 50 atoms): 5 to 7 s each on one shared H100.", "search for a cluster's structures on the learned potential PET-MAD-S v1.6.0, 2 runs (49 to 50 atoms): 205 to 358 s each on 8 vCPUs (AMD EPYC).", "search for a cluster's structures on the learned potential PET-OMat-S v1.0.0, 2 runs (49 to 50 atoms): 200 to 409 s each on 8 vCPUs (AMD EPYC).", "r²SCAN+rVV10 points of a first look at a cluster, in the DFT code, 10 runs (49 to 50 atoms): 134 to 266 s each on 8 vCPUs (AMD EPYC, AMD EPYC 9755, Intel Xeon).", "r²SCAN+rVV10 points of a first look at a cluster (first steps chosen on PET-MAD-S v1.6.0, corrected to them), in the DFT code, 3 runs (49 to 50 atoms): 171 to 215 s each on 8 vCPUs (AMD EPYC 9755, Intel Xeon).", "r²SCAN+rVV10 points of a first look at a cluster (first steps chosen on PET-OMat-S v1.0.0, corrected to them), in the DFT code, 2 runs (49 to 50 atoms): 151 to 274 s each on 8 vCPUs (AMD EPYC 9755, Intel Xeon).", "r²SCAN+rVV10 points that relax a cluster, in the DFT code (50 atoms): 35 s on 8 vCPUs (AMD EPYC).", "r²SCAN+rVV10 points that relax a cluster (first steps chosen on PET-MAD-S v1.6.0, corrected to them), in the DFT code (50 atoms): 302 s on 8 vCPUs (AMD EPYC 9755).", "r²SCAN+rVV10 points that relax a cluster (first steps chosen on PET-OMat-S v1.0.0, corrected to them), in the DFT code, 2 runs (49 to 50 atoms): 45 to 158 s each on 8 vCPUs (AMD EPYC).", "r²SCAN+rVV10 points that relax a cluster, with the search for lower states (first steps chosen on PET-OMat-S v1.0.0, corrected to them), in the DFT code, 2 runs (49 to 50 atoms): 315 to 1,705 s each on 16 vCPUs (AMD EPYC, Intel Xeon).", "PBEsol points that relax a cluster, with the search for lower states (first steps chosen on PET-OMat-S v1.0.0, corrected to them), in the DFT code, 2 runs (49 to 50 atoms): 146 to 187 s each on 16 vCPUs (Intel Xeon, Intel Xeon 6975P-C).", "rev-vdW-DF2 points that relax a cluster, with the search for lower states (first steps chosen on PET-OMat-S v1.0.0, corrected to them), in the DFT code, 2 runs (49 to 50 atoms): 251 to 500 s each on 16 vCPUs (AMD EPYC, Intel Xeon 6975P-C).", "HSE06+D3(BJ) single point of a cluster on its slab, with the search for lower states, in the DFT code, 2 runs (49 to 50 atoms): 1,216 to 1,557 s each on 32 vCPUs (AMD EPYC 9755, Intel Xeon).", "r²SCAN+rVV10 single points of a cluster lifted off its slab, with the search for lower states, in the DFT code (2 atoms): 511 s on 8 vCPUs (Intel Xeon).", "r²SCAN+rVV10 scan of a sheet's lattice constant in the DFT code (3 atoms): 15 s on 8 vCPUs (AMD EPYC).", "r²SCAN+rVV10 relaxation of a clean slab (48 atoms): 117 s on 16 vCPUs (AMD EPYC).", "test of whether clusters break a slab's bonds, on the learned potential PET-MAD-S v1.6.0 (52 atoms): 120 s on 4 vCPUs (AMD EPYC).", "test of whether clusters break a slab's bonds, on the learned potential PET-OMat-S v1.0.0 (52 atoms): 110 s on 4 vCPUs (AMD EPYC).", "drawing of a cluster's random starts, 5 runs (49 to 51 atoms): 2 to 4 s each on 4 vCPUs (AMD EPYC, Intel Xeon).", "PBEsol scan of a sheet's lattice constant in the DFT code (3 atoms): 12 s on 8 vCPUs (AMD EPYC).", "PBEsol relaxation of a clean slab, 2 runs (48 atoms): 10 to 64 s each on 16 vCPUs (AMD EPYC).", "rev-vdW-DF2 scan of a sheet's lattice constant in the DFT code (3 atoms): 22 s on 8 vCPUs (AMD EPYC).", "rev-vdW-DF2 relaxation of a clean slab, 2 runs (48 atoms): 16 to 144 s each on 16 vCPUs (AMD EPYC).", "r²SCAN+rVV10 single point of a clean slab, with the search for lower states, in the DFT code (48 atoms): 132 s on 16 vCPUs (AMD EPYC).", "r²SCAN+rVV10 states of a free atom in the DFT code (1 atoms): 323 s on 8 vCPUs (AMD EPYC).", "r²SCAN+rVV10 relaxation of a bulk metal in the DFT code (1 atoms): 10 s on 8 vCPUs (AMD EPYC).", "r²SCAN+rVV10 single point of a clean slab, for its band edges, in the DFT code (48 atoms): 10 s on one H200.", "PBEsol single point of a clean slab, with the search for lower states, in the DFT code (48 atoms): 49 s on 16 vCPUs (AMD EPYC).", "PBEsol states of a free atom in the DFT code (1 atoms): 16 s on 8 vCPUs (AMD EPYC).", "PBEsol relaxation of a bulk metal in the DFT code (1 atoms): 7 s on 8 vCPUs (AMD EPYC).", "rev-vdW-DF2 single point of a clean slab, with the search for lower states, in the DFT code (48 atoms): 61 s on 16 vCPUs (AMD EPYC).", "rev-vdW-DF2 states of a free atom in the DFT code (1 atoms): 41 s on 8 vCPUs (AMD EPYC).", "rev-vdW-DF2 relaxation of a bulk metal in the DFT code (1 atoms): 9 s on 8 vCPUs (AMD EPYC).", "HSE06+D3(BJ) single point of a clean slab, with the search for lower states, in the DFT code (48 atoms): 37 s on one H200.", "HSE06+D3(BJ) states of a free atom in the DFT code (1 atoms): 63 s on 8 vCPUs (AMD EPYC).", "HSE06+D3(BJ) single point of a clean slab, for its band edges, in the DFT code (48 atoms): 12 s on one H200."]}